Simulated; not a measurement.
{"title": "Ordered monolayers of R–CH=CH₂ (R = octadecyl) on Si(110), with one H on each top Si atom", "method": "Plane-wave PAW DFT in VASP 6.6.1, at 0 K with no vibrations. rev-vdW-DF2 relaxed the structures, and r²SCAN+rVV10, optB88-vdW and BEEF-vdW are single points on those. The three vdW-DFs use VASP's recommended PAW datasets at 500 eV, and r²SCAN+rVV10 harder ones at 600 eV. The single points have real-space projectors, a dipole correction and on a metal a finer mesh of k-points than the relaxations. Smearing is Gaussian, of 0.15 eV on a metal and otherwise 0.03, and energies are extrapolated to none. At each density, rigid molecules with extended chains were packed from random starts, the learned potential PET-MAD-S with D3 relaxed and varied the best of those, and DFT relaxed the lowest few. The free molecule is the lowest of up to four conformers, with its chain extended.", "known_errors": "This kind of calculation missed our marks against measured monolayers, each of which was compared at its measured density, or else at the one with the lowest energy per molecule. For 33 layers the change of work function was off by 0.5 to 0.6 eV (69 to 87%, by the functional), mostly too negative, which is about as poor as guessing one value. Only 8 of those were measured from a clean face, and there rev-vdW-DF2 was off by 0.4 eV (56%). The tilts of 22 were off by 23° (109%), mostly too large. The thicknesses of 13 were off by 18%, and the densities of 18 by 19%, both mostly too small. The energies are unchecked. A second, harder search of 55 random layers found a packing over 0.1 eV lower for 3 of them, by up to 0.3 eV (16%). It moved their changes of work function, which depend strongly on the packing, by about 0.14 eV (12%) on average, and by up to 1.6 eV. Finer k-points moved 16 layers' energies by at most 0.02 eV (0.3% on average). The layer is a perfect crystal with at most three molecules in its cell, on a flat face. So small a cell can space the heads unevenly, which overstates a layer's crowding. A real layer has disordered chains, domains and pinholes, and may rebuild the face, as thiolates do on Cu, Ag and Au by binding adatoms. The search started from the stated form of the head, with acidic protons free to move, so another form may be lower. No barrier to forming the layer, or to its falling apart, was calculated. The energies leave out the entropy that a gas loses on binding, and any solvent, so they don't by themselves say which density forms. ", "face": {"name": "Si(110), with one H on each top Si atom", "made": "The slab was cut from the bulk crystal, with 5 atomic layers and an H-capped back. The lowest layer and its H are held. It keeps the lattice constants of r²SCAN+rVV10, and was relaxed again in each layer's own cell."}, "molecule": {"formula": "C₂₀H₄₀", "smiles": "C=CCCCCCCCCCCCCCCCCCC", "R": "octadecyl"}, "equation": "Si–H* + R–CH=CH₂ → Si–CH₂CH₂R*", "notation": "* marks what is on the face, and a negative energy is downhill from the clean face and the gas. A tilt is from the face's normal, and the thickness runs from the clean face's highest atom to each molecule's highest, both other than H, and is averaged over the cell's molecules. The change of work function is that of the vacuum level over the face, against that under the slab. It leaves out band bending.", "layers": [{"molecules_per_nm²": 4.79, "area_per_molecule_Å²": 20.9, "molecules_in_the_cell": 2, "k_points": "2×3", "energy_of_the_equation_per_molecule_eV": {"rev-vdW-DF2": -2.81, "r²SCAN+rVV10": -2.91, "optB88-vdW": -3.46, "BEEF-vdW": -2.2}, "energy_per_area_in_rev-vdW-DF2_eV_per_nm²": -13.5, "change_of_work_function_eV": {"rev-vdW-DF2": -0.72, "r²SCAN+rVV10": -0.73, "optB88-vdW": -0.72, "BEEF-vdW": -0.71}, "tilt_of_each_tail_degrees": [35, 35], "thickness_Å": 21.9, "gauche_bonds_within_the_cell's_tails": 0, "each_molecule's_bonds_to_the_face_Å": ["C–Si 1.91", "C–Si 1.93"], "packings_relaxed_with_the_potential": 80, "DFT's_other_packings_above_it_eV_per_molecule": [0.06, 0.1]}, {"molecules_per_nm²": 3.19, "area_per_molecule_Å²": 31.3, "molecules_in_the_cell": 2, "k_points": "2×3", "energy_of_the_equation_per_molecule_eV": {"rev-vdW-DF2": -2.84, "r²SCAN+rVV10": -2.89, "optB88-vdW": -3.44, "BEEF-vdW": -2.36}, "energy_per_area_in_rev-vdW-DF2_eV_per_nm²": -9.0, "change_of_work_function_eV": {"rev-vdW-DF2": -0.54, "r²SCAN+rVV10": -0.55, "optB88-vdW": -0.54, "BEEF-vdW": -0.53}, "tilt_of_each_tail_degrees": [56, 55], "thickness_Å": 16.1, "gauche_bonds_within_the_cell's_tails": 0, "each_molecule's_bonds_to_the_face_Å": ["C–Si 1.92", "C–Si 1.91"], "packings_relaxed_with_the_potential": 80, "DFT's_other_packings_above_it_eV_per_molecule": [0.04, 0.06]}], "between_the_densities": {"molecules_per_nm²_with_the_lowest_energy_per_molecule": {"rev-vdW-DF2": 3.19, "r²SCAN+rVV10": 4.79, "optB88-vdW": 4.79, "BEEF-vdW": 3.19}, "one_density_is_within_0.05_eV_of_the_lowest_in_every_method": true, "energy_of_each_added_molecule_eV": {"from 3.19 to 4.79 per nm²": {"rev-vdW-DF2": -2.8, "r²SCAN+rVV10": -3.0, "optB88-vdW": -3.5, "BEEF-vdW": -1.9}}, "note": "An added molecule's energy is a small difference between two layers, which magnifies their errors several times."}, "structure_of_one_layer": {"molecules_per_nm²": 4.79, "cell_Å": [[7.687, 0.0, 0.0], [0.0, 5.436, 0.0], [0.0, 0.0, 54.0]], "atoms_Å": ["Si 1.92 4.08 2.21 held", "H 1.92 3.20 1.00 held", "Si 0.00 0.00 2.21 held", "H 0.00 0.87 1.00 held", "Si 0.00 1.36 4.14", "Si 1.92 2.72 4.15", "Si 1.93 4.06 6.10", "Si 0.01 5.43 6.06", "Si 3.82 1.34 8.04", "Si 1.92 2.76 8.08", "Si 5.75 4.04 9.80", "H 5.83 3.18 11.03", "Si 3.86 5.41 9.97", "Si 5.77 4.08 2.21 held", "H 5.77 3.20 1.00 held", "Si 3.84 0.00 2.21 held", "H 3.84 0.87 1.00 held", "Si 3.84 1.35 4.15", "Si 5.76 2.72 4.13", "Si 5.75 4.09 6.05", "Si 3.82 5.44 6.09", "Si 0.02 1.37 7.96", "Si 5.76 2.67 7.93", "Si 1.87 4.12 10.05", "Si -0.05 5.44 9.86", "H -0.16 0.89 11.08", "C 4.33 0.89 11.58", "C 4.26 0.04 12.85", "C 5.25 0.51 13.92", "C 5.29 -0.40 15.15", "C 6.45 -0.11 16.09", "C 6.52 -1.07 17.27", "C 7.72 -0.84 18.19", "C 7.78 -1.82 19.36", "C 8.97 -1.59 20.28", "C 9.03 -2.58 21.45", "C 10.22 -2.35 22.38", "C 10.27 -3.34 23.54", "C 11.46 -3.12 24.47", "C 11.51 -4.10 25.64", "C 12.70 -3.88 26.57", "C 12.76 -4.85 27.75", "C 13.95 -4.61 28.67", "C 14.03 -5.58 29.85", "C 15.24 -5.32 30.75", "C 15.32 -6.27 31.95", "H 3.76 1.82 11.71", "H 5.37 1.20 11.41", "H 4.51 -1.02 12.63", "H 3.23 0.03 13.26", "H 5.02 1.55 14.22", "H 6.26 0.54 13.46", "H 4.33 -0.34 15.69", "H 5.37 -1.45 14.80", "H 6.38 0.94 16.46", "H 7.40 -0.15 15.53", "H 5.58 -1.00 17.86", "H 6.55 -2.11 16.89", "H 7.69 0.20 18.58", "H 8.65 -0.91 17.59", "H 6.84 -1.75 19.94", "H 7.81 -2.86 18.96", "H 8.94 -0.56 20.67", "H 9.91 -1.67 19.69", "H 9.06 -3.61 21.05", "H 8.09 -2.51 22.03", "H 10.18 -1.32 22.77", "H 11.16 -2.42 21.80", "H 9.33 -3.27 24.13", "H 10.30 -4.38 23.15", "H 12.40 -3.19 23.89", "H 11.43 -2.09 24.87", "H 10.57 -4.04 26.22", "H 11.55 -5.14 25.25", "H 12.66 -2.84 26.97", "H 13.64 -3.94 25.99", "H 12.80 -5.89 27.36", "H 11.82 -4.79 28.33", "H 13.90 -3.57 29.05", "H 14.89 -4.67 28.08", "H 14.06 -6.62 29.48", "H 13.10 -5.51 30.45", "H 15.20 -4.27 31.11", "H 16.16 -5.39 30.15", "H 14.44 -6.16 32.60", "H 15.37 -7.32 31.62", "H 16.22 -6.06 32.56", "C 1.76 3.16 11.72", "C 0.74 3.63 12.77", "C 0.78 2.76 14.04", "C 2.02 2.95 14.92", "C 2.05 2.01 16.12", "C 3.25 2.24 17.05", "C 3.29 1.28 18.24", "C 4.47 1.51 19.18", "C 4.53 0.54 20.36", "C 5.72 0.77 21.29", "C 5.78 -0.21 22.46", "C 6.97 0.01 23.39", "C 7.02 -0.97 24.56", "C 8.21 -0.75 25.49", "C 8.27 -1.73 26.66", "C 9.46 -1.50 27.59", "C 9.52 -2.49 28.76", "C 10.69 -2.24 29.71", "C 10.77 -3.24 30.87", "C 11.95 -2.97 31.81", "H 2.76 3.22 12.17", "H 1.57 2.10 11.50", "H -0.28 3.60 12.35", "H 0.93 4.69 13.04", "H 0.70 1.70 13.74", "H -0.12 2.96 14.65", "H 2.94 2.80 14.32", "H 2.05 4.00 15.27", "H 2.07 0.96 15.76", "H 1.11 2.11 16.70", "H 4.19 2.15 16.47", "H 3.22 3.28 17.43", "H 3.32 0.23 17.87", "H 2.34 1.36 18.82", "H 5.42 1.45 18.60", "H 4.43 2.55 19.56", "H 4.56 -0.50 19.97", "H 3.59 0.61 20.94", "H 5.68 1.81 21.68", "H 6.66 0.71 20.71", "H 5.81 -1.25 22.06", "H 4.84 -0.15 23.04", "H 7.91 -0.05 22.81", "H 6.93 1.05 23.79", "H 6.08 -0.91 25.14", "H 7.06 -2.01 24.16", "H 9.15 -0.81 24.91", "H 8.18 0.29 25.88", "H 8.30 -2.77 26.27", "H 7.33 -1.66 27.24", "H 9.43 -0.47 27.98", "H 10.40 -1.57 27.01", "H 9.58 -3.52 28.37", "H 8.57 -2.44 29.33", "H 10.63 -1.21 30.12", "H 11.64 -2.27 29.14", "H 10.85 -4.26 30.46", "H 9.82 -3.21 31.44", "H 12.90 -3.00 31.26", "H 11.86 -1.97 32.26", "H 11.99 -3.71 32.62"]}, "run_times": ["rev-vdW-DF2 relaxation of a molecule in VASP, with the learned potential PET-MAD-S choosing the steps, 2 runs (60 atoms): 548 to 688 s each on 32 vCPUs (AMD EPYC).", "single points of a molecule in VASP, in rev-vdW-DF2, optB88-vdW, BEEF-vdW (60 atoms): 480 s on 32 vCPUs (AMD EPYC).", "single points of a molecule in VASP, in r²SCAN+rVV10 (60 atoms): 526 s on 32 vCPUs (Intel Xeon).", "search over packings with the learned potential PET-MAD-S and D3, 2 runs (148 to 162 atoms): 1,611 to 1,693 s each on 32 vCPUs (AMD EPYC).", "rev-vdW-DF2 relaxation in VASP, with the learned potential PET-MAD-S choosing the steps, 6 runs (148 to 162 atoms): 516 to 989 s each on 32 vCPUs (AMD EPYC, Intel Xeon).", "rev-vdW-DF2 relaxation in VASP, with the learned potential PET-MAD-S choosing the steps, 6 runs (28 to 42 atoms): 204 to 456 s each on 16 vCPUs (AMD EPYC, Intel Xeon).", "single points in VASP, in rev-vdW-DF2, optB88-vdW, BEEF-vdW, 2 runs (148 to 162 atoms): 322 to 723 s each on 32 vCPUs (AMD EPYC).", "single points in VASP, in r²SCAN+rVV10, 4 runs (28 to 162 atoms): 172 to 973 s each on 32 vCPUs (AMD EPYC, Intel Xeon).", "single points in VASP, in rev-vdW-DF2, with spin, 2 runs (148 to 162 atoms): 436 to 744 s each on 32 vCPUs (AMD EPYC).", "single points in VASP, in rev-vdW-DF2, optB88-vdW, BEEF-vdW, 2 runs (28 to 42 atoms): 317 to 500 s each on 16 vCPUs (AMD EPYC)."]}